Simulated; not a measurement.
{"formula": "Ti5Ge3N", "space_group": "P6_3/mcm", "property": "plasma frequency and Fermi velocity", "method": {"name": "r²SCAN", "program": "The DFT code and BoltzTraP2 26.3.1", "known_error": "In our tests on 28 metals, its plasma frequencies missed the measured ones by 13% in the median and were mostly too high, most of all in the magnets Fe and FeSn, at 1.7 and 2.6 times the measured."}, "notes": ["BoltzTraP2 interpolated the bands from 1152 irreducible k-points. The sums over the Fermi surface are at 300 K, without spin–orbit coupling. The plasma frequency is Drude's, unscreened. All electrons are taken to have one mean free path λ, which isn't calculated. Correlations that make electrons heavier are left out."], "structure": {"cell": {"a": 7.497, "c": 5.238}, "sites": [["Ti", "4d", "1/3", "2/3", 0], ["Ti", "6g", 0.226, 0, 0.25], ["Ge", "6g", 0.5931, 0, 0.25], ["N", "2b", 0, 0, 0]], "relaxed_in": "r²SCAN", "starting_structure": "a guess, made by putting other elements into another crystal's structure, and relaxing or resizing it with learned potentials"}, "values": {"plasma_frequency_eV": 2.51, "rms_fermi_velocity_1e5_m_per_s": 2.59, "resistivity_times_mean_free_path_1e-16_ohm_m2": 21.3, "lowest_plasma_frequency_eV": 2.2, "highest_plasma_frequency_eV": 3.04, "resistivity_times_mean_free_path_along_best_axis_1e-16_ohm_m2": 15.0, "resistivity_times_mean_free_path_along_worst_axis_1e-16_ohm_m2": 26.9}, "ground_state": {"method": "r²SCAN", "program": "dft", "energy_above_hull_meV_per_atom": 0, "magnetic_order": "none"}, "notes_on_the_results": {"notes": ["The plasma frequency is 2.20 eV in the ab plane and 3.04 along c, with a root mean square of 2.51. On their own k-mesh, these sums have 0.51 states per eV and atom at the Fermi level.", "The resistivity times λ is 26.9 × 10⁻¹⁶ Ω m² in the ab plane and 15.0 along c, with a harmonic mean of 21.3."]}, "run_times": {"this_property": ["r²SCAN single point with band energies, 9 runs (18 atoms, 216 k-points): from 12 s (bands at 40 k-points) to 70 s (bands at 1,152 k-points) on 16 vCPUs (AMD EPYC), summing to 4.8 min.", "BoltzTraP2, band interpolation and Boltzmann transport, 5 runs (18 atoms, 9 bands): from 4 s (40 irreducible k-points) to 16 s (1,152 irreducible k-points) on 4 vCPUs (AMD EPYC), summing to 36 s.", "Together these used 79 vCPU-minutes."]}}